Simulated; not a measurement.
{"formula": "Cu5Ge2S7", "space_group": "C2", "property": "plasma frequency and Fermi velocity", "method": {"name": "r²SCAN", "program": "The DFT code and BoltzTraP2 26.3.1", "known_error": "In our tests on 28 metals, its plasma frequencies missed the measured ones by 13% in the median and were mostly too high, most of all in the magnets Fe and FeSn, at 1.7 and 2.6 times the measured."}, "notes": ["BoltzTraP2 interpolated the bands from 642 irreducible k-points. The sums over the Fermi surface are at 300 K, without spin–orbit coupling. The plasma frequency is Drude's, unscreened. All electrons are taken to have one mean free path λ, which isn't calculated. Correlations that make electrons heavier are left out."], "structure": {"cell": {"a": 11.695, "b": 5.296, "c": 8.263, "beta": 98.32}, "sites": [["Cu", "2a", 0, 0, 0], ["Cu", "4c", 0.1433, 0.9862, 0.4313], ["Cu", "4c", 0.2118, 0.4937, 0.1421], ["Ge", "4c", 0.0737, 0.5064, 0.7207], ["S", "2b", 0, 0.2477, 0.5], ["S", "4c", 0.0708, 0.7455, 0.2144], ["S", "4c", 0.1437, 0.2457, 0.925], ["S", "4c", 0.2164, 0.7387, 0.6449]], "relaxed_in": "r²SCAN", "starting_structure": "a guess, made by putting other elements into another crystal's structure, and relaxing or resizing it with learned potentials"}, "values": {"plasma_frequency_eV": 1.96, "rms_fermi_velocity_1e5_m_per_s": 2.58, "resistivity_times_mean_free_path_1e-16_ohm_m2": 35.6, "lowest_plasma_frequency_eV": 1.57, "highest_plasma_frequency_eV": 2.2, "resistivity_times_mean_free_path_along_best_axis_1e-16_ohm_m2": 28.4, "resistivity_times_mean_free_path_along_worst_axis_1e-16_ohm_m2": 52.3}, "ground_state": {"method": "r²SCAN", "program": "dft", "energy_above_hull_meV_per_atom": 0, "magnetic_order": "none"}, "notes_on_the_results": {"notes": ["The plasma frequency is 2.20 eV along b, 2.06 along [101] and 1.57 at 21° from [10−1], with a root mean square of 1.96. On their own k-mesh, these sums have 0.40 states per eV and atom at the Fermi level.", "The resistivity times λ is 28.4 × 10⁻¹⁶ Ω m² along b, 33.5 at 7° from [101] and 52.3 at 23° from c, with a harmonic mean of 35.6."]}, "run_times": {"this_property": ["r²SCAN single point with band energies, 5 runs (14 atoms, 200 k-points): from 19 s (bands at 86 k-points) to 60 s (bands at 642 k-points) on 16 vCPUs (AMD EPYC), summing to 3.5 min.", "BoltzTraP2, band interpolation and Boltzmann transport, 3 runs (14 atoms, 4 bands): from 3 s (86 irreducible k-points) to 4 s (642 irreducible k-points) on 4 vCPUs (AMD EPYC), summing to 10 s.", "Together these used 56 vCPU-minutes."]}}